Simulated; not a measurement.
{"material": "Pmmn RuB₂(001) on F-43m CdSe(110)", "family": "metals on semiconductors and insulators", "design": {"substrate": "CdSe F-43m", "film": "RuB2", "fit": 1}, "method": "One abrupt interface between two stoichiometric slabs in vacuum, at 0 K, with the film strained to the substrate. Indices are on the axes of each space group's standard setting. Each crystal was relaxed beforehand in r²SCAN+rVV10 in VASP. The learned potential PET-MAD ranked its faces and endings, and with D3 chose the arrangement, and but for magnetic metals and some other magnets set the film's thinning and inner displacements and each slab's far face, which DFT holds as they are. r²SCAN+rVV10 in our DFT code (PAW, 480 eV, dipole correction) relaxed up to 6 Å on each side of the interface, and the same atoms of each slab alone, for up to three pairs of endings. The values are those of the pair with the highest work of separation less the cost of its two cuts, which is the potential's less what the bare slabs gain in DFT. Band edges are those of the unstrained bulk crystals in HSE06, plus any spin–orbit shift from r²SCAN in VASP, lined up by the atoms' potentials in each slab's middle, and followed to the interface along any field there.", "check_against_measurements": {"summary": "The barriers were compared with published measurements on 249 pairs, whatever face was measured and with a pair's two barriers related by its measured gap, and were 0.45 eV off for electrons and 0.53 for holes (root mean square), with the largest misses on wide gaps. Their differences between two substrates under one metal beat predicting none, though for electrons only narrowly without the gaps of over 5 eV, but those between two metals on one substrate didn't: they were 0.44 eV off against 0.38, though 70% of those measured at 0.2 eV or more had the right sign. The works were compared with those of 62 pairs, mostly from liquid drops on ceramics or glass and then raised by 28% (the median by which the solid metals' calculated surface energies exceed their liquids' measured surface tensions), and were 0.76 J/m² too high on average, most of all on nitrides, SiC and diamond, and their differences were worse than predicting none (1.04 against 0.54 J/m²). The dipole is unchecked. Where two metals' barriers were calculated to differ by 0.65 eV or more, the measured difference was typically a third of that, so a ranking of metals is the calculation's, and may not hold in real contacts. The 25 electron barriers that were calculated at 0.6 eV or less, with 1.5 eV or more for holes, were 0.5 eV too low on average. About a fifth of the library was added after this comparison: most of its magnets, ordered alloys and semimetals, every crystal of over 24 atoms, and those with Pr, Nd or a noble gas. Eleven electron barriers with those metals, seven of them Cr's, were then 0.77 eV off, or 0.43 without Cr on BN, which was 2.2 eV too low. Three more were stopped unfinished.", "properties": {"electron barrier": {"bar": "missed, with an error in a change of substrate of 0.63 eV, against a bar of 0.40 and 1.31 for predicting no change", "least_change_taken_as_resolved": "0.65 eV"}, "hole barrier": {"bar": "missed, with an error in a change of substrate of 0.80 eV, against a bar of 0.40 and 1.71 for predicting no change", "least_change_taken_as_resolved": "0.8 eV"}}, "failed": {"a barrier's change between two metals on one substrate": "an error of 0.44 eV, against a bar of 0.40 and 0.38 for predicting no change", "work of separation": "an error in a change of 1.04 J/m², against a bar of 0.45 and 0.54 for predicting no change"}}, "known_limit": "Against measurements of liquid metals on crystals with a gap, this method's works of separation did worse than predicting no change. They are those of ideal, clean faces, and can be many times the measured ones, above all on diamond, SiC and nitrides. Our DFT code often warns that a k-mesh, which is shifted off Γ, lacks the crystal's symmetry. For 107 bulk crystals with that warning, the HSE06 gaps were within 0.1 eV of VASP's. Its effect on the slabs is untested.", "warnings": ["Nothing tests how far the two crystals would react in time, or whether this interface could be grown. Other faces, endings or oxygen contents can give very different values."], "caution": "Some of these results are doubtful; see the notes after them.", "substrate": {"formula": "CdSe", "space_group": "F-43m", "lattice_lengths_A": [6.111, 6.111, 6.111], "face": "(110)", "cells_in_the_ending": 1, "outer_planes_before_relaxing": "CdSe, CdSe at 2.2 Å", "on_the_relaxed_bare_face": "each element's outermost atom lies at a depth of 0.0 Å for Se and 0.7 Å for Cd", "hse06_gap_eV": 1.39, "r2scan_rvv10_gap_without_spin_orbit_coupling_eV": 1.01, "spin_orbit_coupling_included": true, "bare_ionisation_energy_eV": 6.18, "bare_electron_affinity_eV": 4.79}, "film": {"formula": "RuB2", "space_group": "Pmmn", "lattice_lengths_A": [2.861, 4.645, 4.038], "face": "(001)", "cells_in_the_ending": 1, "outer_planes_before_relaxing": "Ru, B₂ at 0.8 Å, B₂ at 2.0 Å, Ru at 2.8 Å", "on_the_relaxed_bare_face": "each element's outermost atom lies at a depth of 0.0 Å for Ru and 0.7 Å for B", "note": "The lattice lengths are the unstrained crystal's, and the bare levels the strained film's.", "bare_work_function_eV": 3.6}, "fit": "8 cells of RuB₂(001) on 4 of CdSe(110), with [2-10] along [1-1-2], in 105.6 Å² and 232 atoms; the film is strained by +2.5% and −3.0% in the plane and +0.3% along its normal", "values": {"electron_barrier_eV": 0.02, "hole_barrier_eV": 1.37, "work_of_separation_J_per_m2": 1.37, "shortest_distance_across_A": 2.4, "interface_dipole_eV": -1.21}, "standard_errors": {"electron_barrier_eV": 0.2, "hole_barrier_eV": 0.2, "interface_dipole_eV": 0.2}, "definitions": {"electron_barrier_eV": "The substrate's conduction edge less the Fermi level.", "hole_barrier_eV": "The Fermi level less the substrate's valence edge.", "work_of_separation_J_per_m2": "The energy to part the interface into two relaxed slabs, with the film still strained.", "shortest_distance_across_A": "The shortest distance between an atom of the substrate and one of the film.", "interface_dipole_eV": "How far joining raises the film's levels against the substrate's, from where a common vacuum level puts them.", "standard_errors": "Rough allowances for tied endings, a field in a slab, charge in r²SCAN's bands or a semimetal's gap on the k-mesh. They aren't statistical, and leave out the method's own error."}, "search": ["the learned potential PET-MAD, with D3's dispersion, relaxed 32 placings, and has a work of separation of 1.52 J/m² for this one", "CdSe ends, before relaxing and in one cell of its face, in CdSe, CdSe at 2.2 Å", "RuB₂ ends, before relaxing and in one cell of its face, in Ru, B₂ at 0.8 Å, B₂ at 2.0 Å, Ru at 2.8 Å"], "other_endings": [], "bonding": "shortest distance across 2.40 Å (B–Cd, the film's atom first); contacts within 1.17 times their covalent radii and 0.7 Å of both atoms' shortest: B–Cd 4.7 per nm² at 2.40–2.55 Å, Ru–Se 6.6 per nm² at 2.45–2.71 Å, Ru–Cd 6.6 per nm² at 2.79–3.09 Å", "structure": {"cell_A": [[4.321, 6.111, 0.0], [-12.963, 6.111, 0.0], [0.0, 0.0, 48.0]], "symbols": "Cd Se Cd Se Cd Se Cd Se Cd Se Cd Se Cd Se Cd Se Cd Se Cd Se Cd Se Cd Se Cd Se Cd Se Cd Se Cd Se Cd Se Cd Se Cd Se Cd Se Cd Se Cd Se Cd Se Cd Se Cd Se Cd Se Cd Se Cd Se Cd Se Cd Se Cd Se Cd Se Cd Se Cd Se Cd Se Cd Se Cd Se Cd Se Cd Se Cd Se Cd Se Cd Se Cd Se Cd Se Ru B B B B Ru Ru B B B B Ru Ru B B B B Ru Ru B B B B Ru Ru B B B B Ru Ru B B B B Ru Ru B B B B Ru Ru B B B B Ru Ru B B B B Ru Ru B B B B Ru Ru B B B B Ru Ru B B B B Ru Ru B B B B Ru Ru B B B B Ru Ru B B B B Ru Ru B B B B Ru Ru B B B B Ru Ru B B B B Ru Ru B B B B Ru Ru B B B B Ru Ru B B B B Ru Ru B B B B Ru Ru B B B B Ru Ru B B B B Ru", "substrate_atoms": 88, "positions_from_the_learned_potential_A": [[-8.64, 6.59, 7.66], [-6.48, 7.8, 6.93], [-6.48, 9.18, 9.15], [-8.64, 10.71, 9.32], [-8.64, 6.15, 11.48], [-6.48, 7.68, 11.39], [-6.48, 9.17, 13.59], [-8.64, 10.69, 13.59], [-8.64, 6.11, 15.75], [-6.48, 7.64, 15.75], [-6.48, 9.17, 17.91], [-8.64, 10.69, 17.91], [-8.64, 6.11, 20.07], [-6.48, 7.64, 20.07], [-6.48, 9.17, 22.23], [-8.64, 10.69, 22.23], [-8.86, 5.99, 24.49], [-6.68, 7.53, 24.3], [-6.78, 8.73, 26.65], [-8.66, 10.62, 26.65], [-4.57, 10.18, 28.97], [-6.94, 6.61, 28.29], [-4.32, 6.59, 7.66], [-2.15, 7.8, 6.93], [-6.48, 3.07, 9.15], [-8.64, 4.6, 9.32], [-4.32, 6.15, 11.48], [-2.16, 7.68, 11.39], [-6.48, 3.06, 13.59], [-8.64, 4.58, 13.59], [-4.32, 6.11, 15.75], [-2.16, 7.64, 15.75], [-6.48, 3.06, 17.91], [-8.64, 4.58, 17.91], [-4.32, 6.11, 20.07], [-2.16, 7.64, 20.07], [-6.48, 3.06, 22.23], [-8.64, 4.58, 22.23], [-4.36, 6.34, 24.22], [-2.04, 7.58, 24.3], [-6.33, 3.26, 26.21], [-4.51, 10.17, 26.38], [-4.2, 5.42, 28.96], [-1.8, 7.84, 28.35], [0.0, 0.48, 7.66], [-10.8, 7.8, 6.93], [2.17, 3.07, 9.15], [0.0, 4.6, 9.32], [0.01, 0.04, 11.48], [-10.8, 7.68, 11.39], [2.16, 3.06, 13.59], [-0.0, 4.58, 13.59], [0.0, 0.0, 15.75], [-10.8, 7.64, 15.75], [2.16, 3.06, 17.91], [-0.0, 4.58, 17.91], [0.0, 0.0, 20.07], [-10.8, 7.64, 20.07], [2.16, 3.06, 22.23], [-0.0, 4.58, 22.23], [-8.54, 12.13, 24.43], [-10.85, 7.72, 24.52], [2.1, 3.05, 26.84], [0.18, 4.82, 26.66], [0.02, 0.47, 28.29], [-10.27, 6.95, 28.28], [0.0, 6.59, 7.66], [-2.15, 1.69, 6.93], [-2.16, 3.07, 9.15], [-4.32, 4.6, 9.32], [0.01, 6.15, 11.48], [-2.16, 1.57, 11.39], [-2.16, 3.06, 13.59], [-4.32, 4.58, 13.59], [0.0, 6.11, 15.75], [-2.16, 1.53, 15.75], [-2.16, 3.06, 17.91], [-4.32, 4.58, 17.91], [-0.0, 6.11, 20.07], [-2.16, 1.53, 20.07], [-2.16, 3.06, 22.23], [-4.32, 4.58, 22.23], [0.19, 6.14, 24.35], [-2.01, 1.55, 24.35], [-2.06, 3.51, 26.08], [-4.26, 4.86, 26.43], [0.51, 6.48, 28.76], [-1.93, 2.13, 28.28], [-1.35, 6.22, 41.07], [0.36, 5.14, 40.41], [-0.36, 8.06, 40.41], [-1.15, 5.3, 39.24], [-1.54, 7.14, 39.24], [0.54, 4.31, 38.37], [-1.35, 6.22, 37.18], [0.35, 5.2, 36.33], [-0.34, 8.0, 36.33], [-1.15, 5.33, 35.21], [-1.54, 7.11, 35.21], [0.54, 4.31, 34.36], [-1.34, 6.2, 33.19], [0.35, 5.19, 32.28], [-0.36, 7.99, 32.3], [-1.18, 5.34, 31.15], [-1.53, 7.02, 31.18], [0.55, 4.26, 30.44], [1.35, 6.98, 41.07], [3.07, 5.9, 40.41], [-1.98, 2.71, 40.41], [1.55, 6.07, 39.24], [-3.16, 1.79, 39.24], [3.24, 5.07, 38.37], [1.35, 6.98, 37.18], [3.05, 5.96, 36.33], [-1.96, 2.66, 36.33], [1.55, 6.09, 35.21], [-3.16, 1.76, 35.21], [3.24, 5.07, 34.36], [1.35, 6.97, 33.17], [3.05, 5.98, 32.28], [-1.96, 2.64, 32.29], [1.52, 6.13, 31.13], [-3.17, 1.73, 31.19], [3.22, 5.05, 30.43], [-4.05, 5.45, 41.07], [-2.34, 4.38, 40.41], [-3.06, 7.3, 40.41], [-3.85, 4.54, 39.24], [-4.24, 6.37, 39.24], [-2.16, 3.54, 38.37], [-4.05, 5.46, 37.18], [-2.35, 4.43, 36.33], [-3.04, 7.24, 36.33], [-3.85, 4.57, 35.21], [-4.24, 6.35, 35.21], [-2.16, 3.55, 34.37], [-4.05, 5.46, 33.16], [-2.35, 4.44, 32.29], [-3.03, 7.23, 32.31], [-3.85, 4.55, 31.19], [-4.25, 6.35, 31.2], [-2.16, 3.49, 30.39], [-6.75, 4.69, 41.07], [-5.04, 3.61, 40.41], [-5.76, 6.53, 40.41], [-6.55, 3.77, 39.24], [-6.94, 5.61, 39.24], [-4.86, 2.78, 38.37], [-6.75, 4.69, 37.18], [-5.05, 3.67, 36.33], [-5.74, 6.48, 36.33], [-6.55, 3.8, 35.21], [-6.94, 5.58, 35.21], [-4.86, 2.78, 34.37], [-6.74, 4.7, 33.17], [-5.06, 3.68, 32.3], [-5.76, 6.49, 32.3], [-6.57, 3.87, 31.13], [-6.94, 5.54, 31.14], [-4.91, 2.74, 30.39], [-7.83, 9.27, 41.07], [-6.12, 8.2, 40.41], [-6.84, 11.11, 40.41], [-7.63, 8.36, 39.24], [-8.02, 10.19, 39.24], [-5.94, 7.36, 38.37], [-7.83, 9.28, 37.18], [-6.13, 8.25, 36.33], [-6.82, 11.06, 36.33], [-7.63, 8.39, 35.21], [-8.02, 10.16, 35.21], [-5.94, 7.37, 34.37], [-7.82, 9.29, 33.18], [-6.13, 8.29, 32.31], [-6.82, 11.05, 32.3], [-7.64, 8.49, 31.12], [-7.98, 10.17, 31.16], [-5.97, 7.37, 30.4], [-5.13, 10.04, 41.07], [-3.42, 8.96, 40.41], [-8.46, 5.77, 40.41], [-4.93, 9.12, 39.24], [-9.64, 4.84, 39.24], [-3.24, 8.13, 38.37], [-5.13, 10.04, 37.18], [-3.43, 9.02, 36.33], [-8.44, 5.71, 36.33], [-4.93, 9.15, 35.21], [-9.64, 4.82, 35.21], [-3.24, 8.13, 34.37], [-5.11, 10.06, 33.16], [-3.42, 9.03, 32.3], [-8.42, 5.73, 32.27], [-4.91, 9.14, 31.19], [-9.63, 4.8, 31.17], [-3.18, 8.1, 30.4], [-10.53, 8.51, 41.07], [-8.82, 7.43, 40.41], [-9.54, 10.35, 40.41], [-10.33, 7.59, 39.24], [2.24, 3.32, 39.24], [-8.64, 6.6, 38.37], [-10.53, 8.51, 37.18], [-8.84, 7.49, 36.33], [-9.52, 10.29, 36.33], [-10.33, 7.62, 35.21], [2.24, 3.29, 35.21], [-8.64, 6.6, 34.36], [-10.52, 8.51, 33.19], [-8.82, 7.52, 32.28], [-9.52, 10.27, 32.29], [-10.32, 7.69, 31.18], [2.25, 3.23, 31.17], [-8.62, 6.66, 30.33], [-0.27, 1.63, 41.07], [-11.52, 6.67, 40.41], [0.72, 3.48, 40.41], [-0.07, 0.72, 39.24], [-0.46, 2.55, 39.24], [-11.34, 5.84, 38.37], [-0.27, 1.64, 37.18], [-11.54, 6.73, 36.33], [0.74, 3.42, 36.33], [-0.07, 0.75, 35.21], [-0.46, 2.53, 35.21], [-11.34, 5.84, 34.37], [-0.27, 1.62, 33.18], [-11.52, 6.74, 32.3], [0.74, 3.37, 32.3], [-0.07, 0.78, 31.14], [-0.45, 2.45, 31.16], [-11.27, 5.9, 30.4]], "relaxed_positions_A": [[-8.64, 6.59, 7.66], [-6.48, 7.8, 6.93], [-6.48, 9.18, 9.15], [-8.64, 10.71, 9.32], [-8.64, 6.15, 11.48], [-6.48, 7.68, 11.39], [-6.48, 9.17, 13.59], [-8.64, 10.69, 13.59], [-8.64, 6.11, 15.75], [-6.48, 7.64, 15.75], [-6.48, 9.17, 17.91], [-8.64, 10.69, 17.91], [-8.64, 6.11, 20.07], [-6.48, 7.64, 20.07], [-6.48, 9.17, 22.23], [-8.64, 10.69, 22.23], [-8.86, 5.95, 24.52], [-6.7, 7.51, 24.29], [-6.75, 8.71, 26.65], [-8.64, 10.58, 26.62], [-4.38, 10.22, 29.01], [-6.9, 6.54, 28.28], [-4.32, 6.59, 7.66], [-2.15, 7.8, 6.93], [-6.48, 3.07, 9.15], [-8.64, 4.6, 9.32], [-4.32, 6.15, 11.48], [-2.16, 7.68, 11.39], [-6.48, 3.06, 13.59], [-8.64, 4.58, 13.59], [-4.32, 6.11, 15.75], [-2.16, 7.64, 15.75], [-6.48, 3.06, 17.91], [-8.64, 4.58, 17.91], [-4.32, 6.11, 20.07], [-2.16, 7.64, 20.07], [-6.48, 3.06, 22.23], [-8.64, 4.58, 22.23], [-4.37, 6.34, 24.23], [-2.04, 7.58, 24.28], [-6.3, 3.23, 26.22], [-4.5, 10.14, 26.39], [-4.15, 5.51, 28.99], [-1.77, 7.82, 28.36], [0.0, 0.48, 7.66], [-10.8, 7.8, 6.93], [2.17, 3.07, 9.15], [0.0, 4.6, 9.32], [0.01, 0.04, 11.48], [-10.8, 7.68, 11.39], [2.16, 3.06, 13.59], [0.0, 4.58, 13.59], [0.0, 0.0, 15.75], [-10.8, 7.64, 15.75], [2.16, 3.06, 17.91], [0.0, 4.58, 17.91], [0.0, 0.0, 20.07], [-10.8, 7.64, 20.07], [2.16, 3.06, 22.23], [0.0, 4.58, 22.23], [-8.54, 12.12, 24.44], [-10.83, 7.69, 24.47], [2.09, 3.05, 26.77], [0.21, 4.87, 26.62], [-0.0, 0.45, 28.3], [-10.29, 7.03, 28.31], [0.0, 6.59, 7.66], [-2.15, 1.69, 6.93], [-2.16, 3.07, 9.15], [-4.32, 4.6, 9.32], [0.01, 6.15, 11.48], [-2.16, 1.57, 11.39], [-2.16, 3.06, 13.59], [-4.32, 4.58, 13.59], [0.0, 6.11, 15.75], [-2.16, 1.53, 15.75], [-2.16, 3.06, 17.91], [-4.32, 4.58, 17.91], [0.0, 6.11, 20.07], [-2.16, 1.53, 20.07], [-2.16, 3.06, 22.23], [-4.32, 4.58, 22.23], [0.19, 6.16, 24.33], [-1.99, 1.56, 24.35], [-2.01, 3.58, 26.02], [-4.24, 4.86, 26.44], [0.63, 6.51, 28.81], [-1.85, 2.24, 28.25], [-1.35, 6.21, 41.1], [0.36, 5.13, 40.43], [-0.36, 8.05, 40.43], [-1.16, 5.29, 39.27], [-1.55, 7.12, 39.27], [0.54, 4.3, 38.39], [-1.35, 6.21, 37.21], [0.34, 5.19, 36.36], [-0.34, 7.99, 36.36], [-1.15, 5.32, 35.24], [-1.55, 7.1, 35.24], [0.55, 4.29, 34.39], [-1.36, 6.18, 33.21], [0.33, 5.18, 32.32], [-0.37, 7.97, 32.33], [-1.18, 5.33, 31.15], [-1.54, 7.01, 31.2], [0.54, 4.25, 30.47], [1.35, 6.97, 41.1], [3.06, 5.89, 40.43], [-1.98, 2.7, 40.43], [1.55, 6.06, 39.27], [-3.17, 1.78, 39.27], [3.24, 5.06, 38.39], [1.35, 6.97, 37.21], [3.04, 5.95, 36.36], [-1.96, 2.65, 36.36], [1.55, 6.08, 35.24], [-3.17, 1.75, 35.24], [3.24, 5.06, 34.39], [1.34, 6.96, 33.17], [3.06, 5.96, 32.3], [-1.96, 2.63, 32.32], [1.53, 6.11, 31.17], [-3.18, 1.73, 31.2], [3.22, 5.04, 30.44], [-4.05, 5.44, 41.1], [-2.34, 4.37, 40.43], [-3.06, 7.28, 40.43], [-3.86, 4.53, 39.27], [-4.25, 6.36, 39.27], [-2.16, 3.53, 38.39], [-4.05, 5.45, 37.21], [-2.36, 4.42, 36.36], [-3.04, 7.23, 36.36], [-3.85, 4.56, 35.24], [-4.25, 6.34, 35.24], [-2.15, 3.54, 34.4], [-4.06, 5.45, 33.16], [-2.35, 4.42, 32.32], [-3.03, 7.22, 32.33], [-3.86, 4.51, 31.21], [-4.26, 6.37, 31.23], [-2.16, 3.47, 30.41], [-6.75, 4.68, 41.1], [-5.04, 3.6, 40.43], [-5.76, 6.52, 40.43], [-6.56, 3.76, 39.27], [-6.95, 5.6, 39.27], [-4.86, 2.77, 38.39], [-6.75, 4.68, 37.21], [-5.06, 3.66, 36.36], [-5.74, 6.47, 36.36], [-6.56, 3.79, 35.24], [-6.95, 5.57, 35.24], [-4.86, 2.77, 34.39], [-6.75, 4.7, 33.19], [-5.08, 3.66, 32.33], [-5.77, 6.49, 32.31], [-6.58, 3.87, 31.14], [-6.95, 5.55, 31.17], [-4.91, 2.73, 30.43], [-7.83, 9.26, 41.1], [-6.12, 8.18, 40.43], [-6.84, 11.1, 40.43], [-7.64, 8.35, 39.27], [-8.03, 10.18, 39.27], [-5.94, 7.35, 38.39], [-7.83, 9.26, 37.21], [-6.14, 8.24, 36.36], [-6.83, 11.05, 36.36], [-7.64, 8.38, 35.24], [-8.03, 10.15, 35.24], [-5.95, 7.36, 34.39], [-7.82, 9.28, 33.2], [-6.15, 8.28, 32.32], [-6.84, 11.05, 32.32], [-7.66, 8.49, 31.15], [-8.01, 10.18, 31.18], [-5.99, 7.38, 30.4], [-5.13, 10.03, 41.1], [-3.42, 8.95, 40.43], [-8.46, 5.76, 40.43], [-4.94, 9.11, 39.27], [-9.65, 4.83, 39.27], [-3.24, 8.12, 38.39], [-5.13, 10.03, 37.21], [-3.44, 9.01, 36.36], [-8.45, 5.7, 36.36], [-4.93, 9.14, 35.24], [-9.65, 4.81, 35.24], [-3.24, 8.12, 34.39], [-5.12, 10.06, 33.16], [-3.43, 9.03, 32.31], [-8.42, 5.74, 32.3], [-4.93, 9.14, 31.19], [-9.65, 4.81, 31.19], [-3.2, 8.1, 30.42], [-10.53, 8.5, 41.1], [-8.82, 7.42, 40.43], [-9.54, 10.34, 40.43], [-10.34, 7.58, 39.27], [2.23, 3.31, 39.27], [-8.64, 6.59, 38.39], [-10.53, 8.5, 37.21], [-8.84, 7.48, 36.36], [-9.53, 10.28, 36.36], [-10.34, 7.61, 35.24], [2.23, 3.28, 35.24], [-8.65, 6.6, 34.39], [-10.53, 8.5, 33.22], [-8.83, 7.52, 32.31], [-9.53, 10.27, 32.33], [-10.33, 7.69, 31.2], [2.25, 3.23, 31.2], [-8.64, 6.65, 30.36], [-0.27, 1.62, 41.1], [-11.52, 6.66, 40.43], [0.72, 3.47, 40.43], [-0.08, 0.71, 39.27], [-0.47, 2.54, 39.27], [-11.34, 5.83, 38.39], [-0.27, 1.63, 37.21], [-11.54, 6.72, 36.36], [0.74, 3.41, 36.36], [-0.07, 0.74, 35.24], [-0.47, 2.52, 35.24], [-11.34, 5.83, 34.39], [-0.27, 1.6, 33.2], [-11.54, 6.74, 32.31], [0.73, 3.37, 32.34], [-0.07, 0.79, 31.14], [-0.44, 2.45, 31.19], [-11.27, 5.87, 30.4]], "largest_force_eV_per_A": 0.033}, "notes_on_the_results": {"warnings": ["The Fermi level has reached r²SCAN's own conduction band, whose carriers hold it back, so the barriers are less sure. The edges are read just behind the relaxed atoms.", "The joined cell has rearranged, moving an atom of Cd in CdSe by 2.0 Å, and another search could end elsewhere."]}, "run_times": ["structure search with the learned potential PET-MAD and D3 (232 atoms): 355 s on 16 vCPUs (Intel Xeon).", "r²SCAN+rVV10 potentials and edges of a bulk crystal in our DFT code (2 atoms): 6 s on 16 vCPUs (Intel Xeon).", "HSE06 band edges of a bulk crystal in our DFT code (2 atoms): 11 s on 16 vCPUs (Intel Xeon).", "r²SCAN+rVV10 relaxation of a slab in our DFT code, 3 runs (88 to 232 atoms): 49 to 942 s each on 16 vCPUs (AMD EPYC).", "r²SCAN+rVV10 single point of a slab in our DFT code, 3 runs (88 to 232 atoms): 162 to 495 s each on 16 vCPUs (AMD EPYC, Intel Xeon)."]}